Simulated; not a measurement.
{"formula": "Sr2WN3", "space_group": "P-1", "property": "infrared spectrum", "method": {"name": "r²SCAN, from the harmonic vibrations at Γ and the Born charges", "program": "dft", "known_error": "In our tests of r²SCAN on 200 measured infrared and Raman lines of 41 crystals, half of the frequencies were within 1.6% and nine in ten within 7%, soft ones worst, but no intensity was compared with a measurement."}, "notes": ["By symmetry, the optical modes are 18Ag, seen in Raman spectra alone; and 15Au, seen in infrared spectra alone.", "Only a few kinds of bond are examined in naming a mode's motion, so it may also stretch others.", "The lines are at their harmonic, transverse frequencies. Stability away from Γ wasn't calculated. Intensities are areas, averaged over directions and for a mole of the formula as it's written. A relative one has the largest as 100, and is null where symmetry forbids the line. Only the main shares of the kinetic energy are given.", "The values leave out spin–orbit coupling.", "The remaining notes are on the crystal's structure and ground state.", "The gap in r²SCAN is typically 20 to 30% too narrow, by our tests."], "values": {"infrared_active_lines": 15, "strongest_line_cm-1": 774, "its_intensity_km_per_mol": 1718, "total_intensity_km_per_mol": 4358, "highest_polar_longitudinal_frequency_cm-1": 912, "lines": [{"frequency_cm-1": 84, "symmetry": "Ag", "relative_intensity": null, "raman_active": true, "kinetic_energy": "Sr 75%, W 18%"}, {"frequency_cm-1": 99, "symmetry": "Au", "relative_intensity": 4, "raman_active": false, "kinetic_energy": "Sr 78%, W 15%"}, {"frequency_cm-1": 99, "symmetry": "Ag", "relative_intensity": null, "raman_active": true, "kinetic_energy": "Sr 50%, W 31%, N 19%"}, {"frequency_cm-1": 108, "symmetry": "Ag", "relative_intensity": null, "raman_active": true, "kinetic_energy": "Sr 82%"}, {"frequency_cm-1": 114, "symmetry": "Au", "relative_intensity": 4, "raman_active": false, "kinetic_energy": "Sr 79%, W 15%"}, {"frequency_cm-1": 129, "symmetry": "Au", "relative_intensity": 8, "raman_active": false, "kinetic_energy": "Sr 72%, W 23%"}, {"frequency_cm-1": 132, "symmetry": "Ag", "relative_intensity": null, "raman_active": true, "kinetic_energy": "Sr 63%, W 26%"}, {"frequency_cm-1": 137, "symmetry": "Ag", "relative_intensity": null, "raman_active": true, "kinetic_energy": "Sr 96%"}, {"frequency_cm-1": 146, "symmetry": "Ag", "relative_intensity": null, "raman_active": true, "kinetic_energy": "Sr 91%"}, {"frequency_cm-1": 146, "symmetry": "Au", "relative_intensity": 10, "raman_active": false, "kinetic_energy": "Sr 73%, W 18%"}, {"frequency_cm-1": 151, "symmetry": "Ag", "relative_intensity": null, "raman_active": true, "kinetic_energy": "W 50%, Sr 38%", "motion": "turns W₂N₆ groups"}, {"frequency_cm-1": 155, "symmetry": "Au", "relative_intensity": 14, "raman_active": false, "kinetic_energy": "Sr 64%, W 28%"}, {"frequency_cm-1": 168, "symmetry": "Au", "relative_intensity": 4, "raman_active": false, "kinetic_energy": "Sr 87%"}, {"frequency_cm-1": 177, "symmetry": "Ag", "relative_intensity": null, "raman_active": true, "kinetic_energy": "Sr 62%, W 24%"}, {"frequency_cm-1": 190, "symmetry": "Ag", "relative_intensity": null, "raman_active": true, "kinetic_energy": "N 45%, W 41%", "motion": "bends W₂N₆ groups"}, {"frequency_cm-1": 196, "symmetry": "Ag", "relative_intensity": null, "raman_active": true, "kinetic_energy": "N 41%, W 38%, Sr 21%"}, {"frequency_cm-1": 204, "symmetry": "Au", "relative_intensity": 1, "raman_active": false, "kinetic_energy": "N 92%", "motion": "bends W₂N₆ groups"}, {"frequency_cm-1": 251, "symmetry": "Au", "relative_intensity": 6, "raman_active": false, "kinetic_energy": "N 89%", "motion": "bends W₂N₆ groups"}, {"frequency_cm-1": 279, "symmetry": "Au", "relative_intensity": 0, "raman_active": false, "kinetic_energy": "N 94%", "motion": "bends W₂N₆ groups"}, {"frequency_cm-1": 290, "symmetry": "Ag", "relative_intensity": null, "raman_active": true, "kinetic_energy": "N 88%", "motion": "bends W₂N₆ groups"}, {"frequency_cm-1": 319, "symmetry": "Ag", "relative_intensity": null, "raman_active": true, "kinetic_energy": "N 89%", "motion": "bends W₂N₆ groups"}, {"frequency_cm-1": 322, "symmetry": "Au", "relative_intensity": 7, "raman_active": false, "kinetic_energy": "N 92%", "motion": "bends W₂N₆ groups"}, {"frequency_cm-1": 361, "symmetry": "Au", "relative_intensity": 11, "raman_active": false, "kinetic_energy": "N 89%", "motion": "stretches W–N"}, {"frequency_cm-1": 377, "symmetry": "Ag", "relative_intensity": null, "raman_active": true, "kinetic_energy": "N 92%", "motion": "bends W₂N₆ groups"}, {"frequency_cm-1": 393, "symmetry": "Au", "relative_intensity": 4, "raman_active": false, "kinetic_energy": "N 94%", "motion": "bends W₂N₆ groups"}, {"frequency_cm-1": 404, "symmetry": "Ag", "relative_intensity": null, "raman_active": true, "kinetic_energy": "N 96%", "motion": "bends W₂N₆ groups"}, {"frequency_cm-1": 530, "symmetry": "Ag", "relative_intensity": null, "raman_active": true, "kinetic_energy": "N 93%", "motion": "stretches W–N antisymmetrically"}, {"frequency_cm-1": 676, "symmetry": "Ag", "relative_intensity": null, "raman_active": true, "kinetic_energy": "N 95%", "motion": "stretches W–N symmetrically"}, {"frequency_cm-1": 687, "symmetry": "Au", "relative_intensity": 24, "raman_active": false, "kinetic_energy": "N 91%", "motion": "stretches W–N"}, {"frequency_cm-1": 774, "symmetry": "Au", "relative_intensity": 100, "raman_active": false, "kinetic_energy": "N 92%", "motion": "stretches W–N antisymmetrically"}, {"frequency_cm-1": 777, "symmetry": "Ag", "relative_intensity": null, "raman_active": true, "kinetic_energy": "N 91%", "motion": "stretches W–N antisymmetrically"}, {"frequency_cm-1": 868, "symmetry": "Au", "relative_intensity": 55, "raman_active": false, "kinetic_energy": "N 97%", "motion": "stretches W–N symmetrically"}, {"frequency_cm-1": 901, "symmetry": "Ag", "relative_intensity": null, "raman_active": true, "kinetic_energy": "N 98%", "motion": "stretches W–N symmetrically"}]}, "structure": {"cell": {"a": 5.939, "b": 6.154, "c": 6.884, "alpha": 72.69, "beta": 68.51, "gamma": 63.92}, "sites": [["Sr", "2i", 0.0822, 0.1923, 0.1815], ["Sr", "2i", 0.3457, 0.5648, 0.2892], ["W", "2i", 0.3482, 0.0629, 0.6935], ["N", "2i", 0.0988, 0.3662, 0.7548], ["N", "2i", 0.3129, 0.9036, 0.4917], ["N", "2i", 0.4106, 0.829, 0.9239]], "relaxed_in": "r²SCAN", "starting_structure": "a guess, made by putting other elements into another crystal's structure, and relaxing or resizing it with learned potentials"}, "ground_state": {"method": "r²SCAN", "program": "dft", "energy_above_hull_meV_per_atom": 31, "magnetic_order": "none"}, "notes_on_the_results": {"notes": ["The Born charges, as means over directions and each element's atoms, are 2.62 for Sr, 1.04 for W and −2.10 for N. A line's dipole needn't follow from the mean Born charges, since their principal values run from 2.16 to 3.10 for Sr, from −0.48 to 2.92 for W and from −4.40 to −0.39 for N."]}, "run_times": {"this_property": ["r²SCAN DFPT Γ-point phonons, permittivity and Born charges with their ground state (12 atoms, 120 k-points, further k-points of its own for the field's response): 3.0 min on 16 vCPUs (Intel Xeon)."]}}